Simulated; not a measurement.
{"property": "how strain changes a point defect's energies", "host": "4H-SiC", "formula": "SiC", "defect": "an interstitial Cu", "symbol": "Cu_i", "method": "Plane-wave PAW DFT, in a supercell of 160 sites with one k-point away from Γ, Gaussian smearing of 0.01 eV and no symmetry, at 0 K and without vibrations, dispersion or spin–orbit coupling. Each charge starts from its own lowest site, structure and spin, which a search of many sites, rebonded shapes and random moves had found in r²SCAN and HSE06, without strain. HSE06 relaxed the atoms to 0.005 eV/Å without strain, and to 0.01 at each strain of the series. DD-r²SCAN and r²SCAN each moved the atoms again, without strain. Each method has its own lattice and elastic constants, and its cutoff's middle is 390 eV in HSE06, 450 eV in DD-r²SCAN and 450 eV in r²SCAN. DD-r²SCAN is a dielectric-dependent global hybrid on r²SCAN, whose 15.1% of exact exchange is the inverse of r²SCAN's optical permittivity. G₀W₀ gives only the slope of the host's gap, on r²SCAN's orbitals and lattice and among 6×6×2 k-points. Each relaxed cell was searched for lower electronic states. A strained one starts from the unstrained structure and magnetic order, so another form may come lower under strain. Dipoles come from the stress less the perfect supercell's, averaged over the defect's own symmetry. Charged formation energies have Kumagai and Oba's correction, with r²SCAN's static permittivity and its slope in the strain. Their dipoles take the band edge's own slope, in place of the program's estimated offset.", "known_error": "Against measurements, and as a share of their mean size, HSE06 missed the volumes of 12 dopants in Si, Ge, GaAs and diamond by 20% on average, the pressure shifts of 16 levels in Si, Ge, GaAs and InP by 19%, and the traceless dipoles of 6 defects in Si and diamond by 26%, with every clear sign right. Most of those levels' shifts are largely the band's own. No other host was checked, and so no oxide or nitride.", "definitions": "Strain and stress are positive in tension. The conventional cell's a lies along x and its b in the plane of x and y, and tensors are listed as xx, yy, zz, yz, xz and xy. The elastic dipole is minus the formation energy's slope in the strain, with the atoms' chemical potentials fixed. The relaxation volume is that energy's slope in the pressure, where 1 Å³ is 6.24 meV/GPa. It's the crystal's change of volume at a fixed number of sites. An atom's listed neighbours are only its nearest, and may leave out bonds that are over about a tenth longer. A charged defect's values depend on where its electrons go, and have the Fermi level tied to the valence band's top unless they name the conduction band. Where a strain splits either edge, dipoles and slopes take its mean, while the series takes the highest valence state and the lowest conduction one. Under biaxial strain the crystal is a film on the named plane with a free face, and under uniaxial stress a bar along the named direction with free sides, both by linear elasticity. The values hold only for the printed form and its copies under the host's symmetry. Any form on an unlike site or along an unlike bond (basal instead of along c, or the reverse) wasn't strained, though it can lie close in energy and have slopes of the other sign.", "notes": [], "host_crystal": {"space_group": "P6_3mc", "a_b_c_Å": {"HSE06": [3.073, 3.073, 10.056], "DD-r²SCAN": [3.069, 3.069, 10.048], "r²SCAN": [3.078, 3.078, 10.077]}, "volume_per_atom_Å3": {"HSE06": 10.28, "DD-r²SCAN": 10.25, "r²SCAN": 10.33}, "bulk_modulus_GPa": {"HSE06": 233, "DD-r²SCAN": 235, "r²SCAN": 227}, "elastic_constants_in_HSE06_GPa": {"C11": 528, "C12": 115, "C13": 58, "C33": 577, "C44": 171, "C66": 207}, "band_gap_eV": {"HSE06": 3.15, "DD-r²SCAN": 3.51, "r²SCAN": 2.61}, "gap_under_pressure_meV_per_GPa": {"HSE06": 2.4, "DD-r²SCAN": 3.0, "r²SCAN": 2.2, "G₀W₀": 4.4}, "dipole_to_add_per_unit_charge_for_the_conduction_band_in_HSE06_eV": [-2.6, -2.6, 6.7, 0.0, 0.0, 0.0]}, "states": [{"charge": 1, "net_spin_μB": 0, "structure_in_HSE06": {"point_group_within_0.1_Å": "3m", "in_words": "One Cu lies between the sites, with 4 C at 1.96 to 1.97 Å and 6 Si at 2.29 to 2.30 Å.", "nearest_atoms_Å": ["Cu 0.00 0.00 0.00", "C 0.01 1.85 0.65", "C -1.60 -0.93 0.65", "C 1.60 -0.92 0.65", "C 0.00 0.00 -1.97", "Si -1.62 0.94 1.32", "Si -1.62 -0.94 -1.34", "Si 1.62 -0.93 -1.34", "Si 0.00 1.87 -1.34", "Si 1.63 0.94 1.32", "Si 0.00 -1.87 1.32"]}, "Bader_charges_and_volumes_in_HSE06": "Cu +0.28 e and 8.7 Å³; the perfect host's C -2.86 e and 16.3 Å³; the perfect host's Si +2.86 e and 4.3 Å³", "elastic_dipole_eV": {"HSE06": [16.2, 16.2, 11.8, 0.0, 0.0, 0.0], "DD-r²SCAN": [16.2, 16.2, 11.7, 0.0, 0.0, 0.0], "r²SCAN": [16.1, 16.1, 11.5, 0.0, 0.0, 0.0]}, "relaxation_volume_Å3": {"HSE06": 10.1, "DD-r²SCAN": 10.0, "r²SCAN": 10.3}, "relaxation_volume_with_the_Fermi_level_at_the_conduction_band_Å3": {"HSE06": 10.5, "DD-r²SCAN": 10.5, "r²SCAN": 10.6}, "slopes_of_the_formation_energy": {"meV_per_%_of_biaxial_strain": {"(0 0 1)": {"HSE06": -301, "DD-r²SCAN": -303, "r²SCAN": -301}}, "meV_per_%_of_strain_under_uniaxial_stress": {"[1 0 0]": {"HSE06": -119, "DD-r²SCAN": -121, "r²SCAN": -120}}}}], "agreement_of_the_methods": "Each of the defect's volumes and slopes has 3 methods. Of the 4 that aren't close to zero, they agree on every sign, and their range is a median 1% of the largest size.", "series_in_HSE06": {"hydrostatic_pressure": {"volume_change_%": [-1.5, 0.0, 1.5], "pressure_GPa": [3.6, 0.0, -3.38], "band_gap_eV": [3.154, 3.146, 3.137], "charge_+1": {"change_in_formation_energy_meV": [226, 0, -216], "the_same_at_the_conduction_band_meV": [234, 0, -225], "mean_distance_from_Cu_to_its_4_nearest_C_Å": [1.952, 1.961, 1.97]}}, "biaxial_strain_on_(0 0 1)": {"strain_%": [-2.0, -1.0, 0.0, 1.0, 2.0], "stress_GPa": [-13.71, -6.58, 0.0, 6.06, 11.62], "volume_change_per_unit_strain": 1.8, "band_gap_eV": [2.986, 3.073, 3.146, 3.145, 3.042], "rise_of_the_valence_top_beyond_its_mean_slope_meV": [14, 3, 0, 62, 158], "charge_+1": {"change_in_formation_energy_meV": [634, 309, 0, -234, -426], "the_same_at_the_conduction_band_meV": [474, 236, 0, -235, -530], "mean_distance_from_Cu_to_its_4_nearest_C_Å": [1.941, 1.951, 1.961, 1.972, 1.983]}}, "uniaxial_stress_along_[1 0 0]": {"strain_%": [-1.0, 0.0, 1.0], "stress_GPa": [-5.12, 0.0, 4.87], "volume_change_per_unit_strain": 0.71, "band_gap_eV": [3.04, 3.146, 3.068], "rise_of_the_valence_top_beyond_its_mean_slope_meV": [55, 0, 50], "charge_+1": {"change_in_formation_energy_meV": [174, 0, -69], "the_same_at_the_conduction_band_meV": [68, 0, -147], "mean_distance_from_Cu_to_its_4_nearest_C_Å": [1.957, 1.961, 1.966]}}}, "run_times": ["HSE06 relaxation and search for lower states of the perfect supercell, in the DFT code (160 atoms): 23 s on one H100.", "HSE06 relaxation and search for lower states, in the DFT code (161 atoms): 25 s on one H200.", "HSE06 relaxations and searches for lower states under strain of the perfect supercell, in the DFT code, 3 runs (160 atoms): 32 to 58 s each on one H200.", "HSE06 relaxations and searches for lower states under strain, in the DFT code (161 atoms): 119 s on one H200.", "DD-r²SCAN relaxation and search for lower states of the perfect supercell, in the DFT code (160 atoms): 25 s on one H200.", "DD-r²SCAN relaxation and search for lower states, in the DFT code (161 atoms): 26 s on one H200.", "r²SCAN relaxation and search for lower states of the perfect supercell, in the DFT code (160 atoms): 68 s on 8 vCPUs (AMD EPYC).", "r²SCAN relaxation and search for lower states, in the DFT code (161 atoms): 101 s on 8 vCPUs (Intel Xeon)."]}